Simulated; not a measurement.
{"title": "Ordered monolayers of R–C≡CH (R = 1H,1H,2H,2H-perfluorodecyl) on bare Co(0001)", "method": "Plane-wave PAW DFT in VASP 6.6.1, at 0 K with no vibrations. rev-vdW-DF2 relaxed the structures, and r²SCAN+rVV10, optB88-vdW and BEEF-vdW are single points on those. The three vdW-DFs use VASP's recommended PAW datasets at 500 eV, and r²SCAN+rVV10 harder ones at 600 eV. The single points have real-space projectors, a dipole correction and on a metal a finer mesh of k-points than the relaxations. Smearing is Gaussian, of 0.15 eV on a metal and otherwise 0.03, and energies are extrapolated to none. At each density, rigid molecules with extended chains were packed from random starts, the learned potential PET-MAD-S with D3 relaxed and varied the best of those, and DFT relaxed the lowest few. The free molecule is the lowest of up to four conformers, with its chain extended. The face is a ferromagnet, with collinear spins.", "known_errors": "This kind of calculation missed our marks against measured monolayers, each of which was compared at its measured density, or else at the one with the lowest energy per molecule. For 33 layers the change of work function was off by 0.5 to 0.6 eV (69 to 87%, by the functional), mostly too negative, which is about as poor as guessing one value. Only 8 of those were measured from a clean face, and there rev-vdW-DF2 was off by 0.4 eV (56%). The tilts of 22 were off by 23° (109%), mostly too large. The thicknesses of 13 were off by 18%, and the densities of 18 by 19%, both mostly too small. The energies are unchecked. A second, harder search of 55 random layers found a packing over 0.1 eV lower for 3 of them, by up to 0.3 eV (16%). It moved their changes of work function, which depend strongly on the packing, by about 0.14 eV (12%) on average, and by up to 1.6 eV. Finer k-points moved 16 layers' energies by at most 0.02 eV (0.3% on average). The layer is a perfect crystal with at most three molecules in its cell, on a flat face. So small a cell can space the heads unevenly, which overstates a layer's crowding. A real layer has disordered chains, domains and pinholes, and may rebuild the face, as thiolates do on Cu, Ag and Au by binding adatoms. The search started from the stated form of the head, with acidic protons free to move, so another form may be lower. No barrier to forming the layer, or to its falling apart, was calculated. The energies leave out the entropy that a gas loses on binding, and any solvent, so they don't by themselves say which density forms. ", "face": {"name": "bare Co(0001)", "made": "The slab was cut from the bulk crystal, with 4 atomic layers. The lowest 2 are held at the bulk's places. It keeps the lattice constants of r²SCAN+rVV10, and was relaxed again in each layer's own cell."}, "molecule": {"formula": "C₁₂H₅F₁₇", "smiles": "C#CCCC(F)(F)C(F)(F)C(F)(F)C(F)(F)C(F)(F)C(F)(F)C(F)(F)C(F)(F)F", "R": "1H,1H,2H,2H-perfluorodecyl"}, "equation": "R–C≡CH → RCC* + ½ H₂", "notation": "* marks what is on the face, and a negative energy is downhill from the clean face and the gas. A tilt is from the face's normal, and the thickness runs from the clean face's highest atom to each molecule's highest, both other than H, and is averaged over the cell's molecules. The change of work function is that of the vacuum level over the face, against that under the slab. The change of moment is the whole cell's spin less the clean slab's, and is uncertain by about 0.2 μB, a third of a thiolate's.", "layers": [{"molecules_per_nm²": 3.81, "area_per_molecule_Å²": 26.3, "molecules_in_the_cell": 2, "k_points": "4×8, and 3×6 in r²SCAN+rVV10", "energy_of_the_equation_per_molecule_eV": {"rev-vdW-DF2": -2.76, "r²SCAN+rVV10": -2.92, "optB88-vdW": -3.1, "BEEF-vdW": -2.16}, "energy_per_area_in_rev-vdW-DF2_eV_per_nm²": -10.5, "change_of_work_function_eV": {"rev-vdW-DF2": 0.76, "r²SCAN+rVV10": 0.68, "optB88-vdW": 0.82, "BEEF-vdW": 0.96}, "change_of_moment_per_molecule_μB": {"rev-vdW-DF2": -1.7, "r²SCAN+rVV10": -0.4, "optB88-vdW": -1.8, "BEEF-vdW": -1.2}, "work_function_of_the_clean_slab_eV": {"rev-vdW-DF2": 5.23, "r²SCAN+rVV10": 5.12, "optB88-vdW": 5.24, "BEEF-vdW": 5.14}, "tilt_of_each_tail_degrees": [27, 27], "thickness_Å": 14.3, "gauche_bonds_within_the_cell's_tails": 0, "each_molecule's_bonds_to_the_face_Å": ["C–Co 1.84, C–Co 1.94, C–Co 1.94, C–Co 2.04, C–Co 2.06, C–Co 2.16", "C–Co 1.82, C–Co 1.94, C–Co 1.96, C–Co 2.05, C–Co 2.10, C–Co 2.12"], "packings_relaxed_with_the_potential": 80, "DFT's_other_packings_above_it_eV_per_molecule": [0.02, 0.02]}, {"molecules_per_nm²": 3.17, "area_per_molecule_Å²": 31.5, "molecules_in_the_cell": 1, "k_points": "7×9, and 5×6 in r²SCAN+rVV10", "energy_of_the_equation_per_molecule_eV": {"rev-vdW-DF2": -2.83, "r²SCAN+rVV10": -3.06, "optB88-vdW": -3.18, "BEEF-vdW": -2.19}, "energy_per_area_in_rev-vdW-DF2_eV_per_nm²": -9.0, "change_of_work_function_eV": {"rev-vdW-DF2": 0.1, "r²SCAN+rVV10": -0.02, "optB88-vdW": 0.14, "BEEF-vdW": 0.25}, "change_of_moment_per_molecule_μB": {"rev-vdW-DF2": -1.5, "r²SCAN+rVV10": 0.1, "optB88-vdW": -1.5, "BEEF-vdW": -1.3}, "work_function_of_the_clean_slab_eV": {"rev-vdW-DF2": 5.23, "r²SCAN+rVV10": 5.11, "optB88-vdW": 5.24, "BEEF-vdW": 5.14}, "tilt_of_each_tail_degrees": [44], "thickness_Å": 12.0, "gauche_bonds_within_the_cell's_tails": 0, "each_molecule's_bonds_to_the_face_Å": ["C–Co 1.83, C–Co 1.97, C–Co 1.97, C–Co 2.05, C–Co 2.10, C–Co 2.13"], "packings_relaxed_with_the_potential": 65, "DFT's_other_packings_above_it_eV_per_molecule": [0.01, 0.03]}, {"molecules_per_nm²": 2.72, "area_per_molecule_Å²": 36.8, "molecules_in_the_cell": 1, "k_points": "7×7, and 5×5 in r²SCAN+rVV10", "energy_of_the_equation_per_molecule_eV": {"rev-vdW-DF2": -2.83, "r²SCAN+rVV10": -2.86, "optB88-vdW": -3.07, "BEEF-vdW": -2.29}, "energy_per_area_in_rev-vdW-DF2_eV_per_nm²": -7.7, "change_of_work_function_eV": {"rev-vdW-DF2": 0.34, "r²SCAN+rVV10": 0.26, "optB88-vdW": 0.38, "BEEF-vdW": 0.48}, "change_of_moment_per_molecule_μB": {"rev-vdW-DF2": -1.8, "r²SCAN+rVV10": -0.6, "optB88-vdW": -1.9, "BEEF-vdW": -1.2}, "work_function_of_the_clean_slab_eV": {"rev-vdW-DF2": 5.23, "r²SCAN+rVV10": 5.11, "optB88-vdW": 5.23, "BEEF-vdW": 5.14}, "tilt_of_each_tail_degrees": [46], "thickness_Å": 11.9, "gauche_bonds_within_the_cell's_tails": 0, "each_molecule's_bonds_to_the_face_Å": ["C–Co 1.82, C–Co 1.93, C–Co 1.95, C–Co 2.06, C–Co 2.09, C–Co 2.10"], "packings_relaxed_with_the_potential": 56, "DFT's_other_packings_above_it_eV_per_molecule": [0.05, 0.05]}], "between_the_densities": {"molecules_per_nm²_with_the_lowest_energy_per_molecule": {"rev-vdW-DF2": 2.72, "r²SCAN+rVV10": 3.17, "optB88-vdW": 3.17, "BEEF-vdW": 2.72}, "one_density_is_within_0.05_eV_of_the_lowest_in_every_method": false, "energy_of_each_added_molecule_eV": {"from 2.72 to 3.17 per nm²": {"rev-vdW-DF2": -2.8, "r²SCAN+rVV10": -4.3, "optB88-vdW": -3.8, "BEEF-vdW": -1.6}, "from 3.17 to 3.81 per nm²": {"rev-vdW-DF2": -2.4, "r²SCAN+rVV10": -2.2, "optB88-vdW": -2.7, "BEEF-vdW": -2.0}}, "note": "An added molecule's energy is a small difference between two layers, which magnifies their errors several times."}, "structure_of_one_layer": {"molecules_per_nm²": 3.17, "cell_Å": [[-1.232, 6.4, 0.0], [-4.927, 0.0, 0.0], [0.0, 0.0, 42.0]], "atoms_Å": ["Co -2.46 1.42 1.00 held", "Co -1.23 0.71 3.00 held", "Co -2.46 1.43 5.03", "Co -1.22 0.71 6.93", "Co -3.69 3.56 1.00 held", "Co -2.46 2.84 3.00 held", "Co -3.69 3.56 5.04", "Co -2.48 2.84 7.03", "Co -4.93 5.69 1.00 held", "Co -3.69 4.98 3.00 held", "Co -4.92 5.68 5.04", "Co -3.62 5.02 7.01", "Co -4.93 1.42 1.00 held", "Co -3.69 0.71 3.00 held", "Co -4.92 1.42 5.00", "Co -3.68 0.70 6.94", "Co -1.23 3.56 1.00 held", "Co -4.93 2.84 3.00 held", "Co -1.24 3.57 5.05", "Co -4.95 2.76 6.98", "Co -2.46 5.69 1.00 held", "Co -1.23 4.98 3.00 held", "Co -2.45 5.69 5.01", "Co -1.22 5.01 7.05", "C -3.73 -2.12 8.25", "C -2.61 -2.84 8.50", "C -1.91 -3.34 9.74", "C -2.72 -4.46 10.41", "C -1.83 -5.26 11.35", "F -0.85 -5.93 10.63", "F -1.17 -4.41 12.21", "C -2.61 -6.32 12.19", "F -3.15 -7.23 11.31", "F -3.63 -5.65 12.82", "C -1.79 -7.09 13.28", "F -0.79 -7.77 12.64", "F -1.25 -6.18 14.13", "C -2.62 -8.13 14.13", "F -3.65 -7.47 14.73", "F -3.12 -9.07 13.27", "C -1.80 -8.87 15.25", "F -1.28 -7.93 16.09", "F -0.78 -9.55 14.64", "C -2.62 -9.89 16.11", "F -3.62 -9.21 16.74", "F -3.17 -10.82 15.28", "C -1.79 -10.64 17.20", "F -0.79 -11.34 16.60", "F -1.25 -9.72 18.06", "C -2.59 -11.66 18.08", "F -3.57 -11.05 18.78", "F -3.13 -12.64 17.31", "F -1.73 -12.23 18.95", "H -1.75 -2.49 10.43", "H -0.90 -3.72 9.47", "H -3.57 -4.05 10.98", "H -3.12 -5.16 9.66"]}, "run_times": ["rev-vdW-DF2 relaxation of a molecule in VASP, with the learned potential PET-MAD-S choosing the steps (34 atoms): 715 s on 32 vCPUs (AMD EPYC).", "single points of a molecule in VASP, in rev-vdW-DF2, optB88-vdW, BEEF-vdW (34 atoms): 3,075 s on 32 vCPUs (AMD EPYC).", "single points of a molecule in VASP, in r²SCAN+rVV10 (34 atoms): 609 s on 32 vCPUs (AMD EPYC).", "single points of a molecule in VASP, in rev-vdW-DF2, optB88-vdW (34 atoms): 1,267 s on 32 vCPUs (AMD EPYC).", "rev-vdW-DF2 relaxation of a molecule in VASP, with the learned potential PET-MAD-S choosing the steps (2 atoms): 160 s on 8 vCPUs (AMD EPYC).", "single points of a molecule in VASP, in rev-vdW-DF2, optB88-vdW, BEEF-vdW (2 atoms): 206 s on 8 vCPUs (AMD EPYC).", "single points of a molecule in VASP, in r²SCAN+rVV10 (2 atoms): 183 s on 8 vCPUs (AMD EPYC).", "search over packings with the learned potential PET-MAD-S and D3 (106 atoms): 748 s on 32 vCPUs (AMD EPYC).", "rev-vdW-DF2 relaxation in VASP, with the learned potential PET-MAD-S choosing the steps, 9 runs (57 to 106 atoms): 6,638 to 34,140 s each on 32 vCPUs (AMD EPYC, Intel Xeon).", "rev-vdW-DF2 relaxation in VASP, with the learned potential PET-MAD-S choosing the steps, 6 runs (24 to 40 atoms): 3,072 to 10,462 s each on 16 vCPUs (AMD EPYC, Intel Xeon).", "single points in VASP, with no result as it ran out of memory: 6,207 s on 32 vCPUs (AMD EPYC).", "single points in VASP, in rev-vdW-DF2, optB88-vdW, BEEF-vdW, with spin (106 atoms): 12,966 s on 60 vCPUs (Intel Xeon).", "single points in VASP, with no result as it stopped with an error: 32,127 s on 32 vCPUs (AMD EPYC).", "single points in VASP, with no result as it passed its time limit: 39,604 s on 32 vCPUs (Intel Xeon).", "single points in VASP, in r²SCAN+rVV10, with spin (106 atoms): 16,533 s on 60 vCPUs (Intel Xeon).", "single points in VASP, in rev-vdW-DF2, optB88-vdW, BEEF-vdW, with spin, 5 runs (24 to 61 atoms): 4,740 to 9,416 s each on 32 vCPUs (AMD EPYC, Intel Xeon).", "single points in VASP, in r²SCAN+rVV10, with spin, 5 runs (24 to 61 atoms): 8,538 to 14,942 s each on 32 vCPUs (AMD EPYC).", "search over packings with the learned potential PET-MAD-S and D3, 2 runs (57 to 61 atoms): 269 to 329 s each on 16 vCPUs (Intel Xeon)."]}